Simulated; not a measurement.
{"formula": "La3Zn3Al2", "space_group": "Cmcm", "property": "Bader charges", "method": {"name": "r²SCAN, with Bader's analysis of the density", "program": "our DFT code", "known_error": "In our tests on over 100 crystals, our DFT code's and VASP's mean charges of an element differed by 0.01 e in the median, and by about 0.3 e at most, in perchlorates, where our DFT code's match a calculation with all the electrons."}, "notes": ["Sites are numbered by element in the order of the structure's list, and are given only where an element's atoms differ by 0.05 e or more.", "A Bader charge is not an oxidation state: in a salt it's usually smaller, and in an alloy it also counts how the atoms share the space.", "Our own script averages the atoms' charges, and gives any maximum of the density on a bond between two like atoms of a non-metal or metalloid to those atoms.", "Electrons between the atoms, as in an electride, count as an atom's unless the density has a maximum there."], "structure": {"cell": {"a": 4.646, "b": 10.942, "c": 15.176}, "sites": [["La", "4c", 0, 0.1043, 0.25], ["La", "8f", 0, 0.4005, 0.1067], ["Zn", "4c", 0, 0.8083, 0.25], ["Zn", "8f", 0, 0.1149, 0.034], ["Al", "8f", 0, 0.3005, 0.597]], "relaxed_in": "r²SCAN", "starting_structure": "a guess, made by putting other elements into a known structure and scaling its cell"}, "values": {"mean_charges_e": {"La": 1.21, "Zn": -1.08, "Al": -0.19}, "charges_of_unlike_sites_e": {"La1": 1.17, "La2": 1.23, "Zn1": -1.4, "Zn2": -0.93}, "mean_basin_volumes_Å3": {"La": 25.8, "Zn": 24.6, "Al": 20.9}}, "ground_state": {"method": "r²SCAN", "program": "our DFT code", "energy_above_hull_meV_per_atom": 19, "magnetic_order": "none"}, "run_times": {"this_property": ["Our DFT code, r²SCAN single point with Bader charges (16 atoms, 288 k-points): 21 s on 16 vCPUs (AMD EPYC)."]}}